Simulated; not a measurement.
{"material": "Fm-3m ZrB₁₂(100) on C2/c BiVO₄(010)", "family": "metals on semiconductors and insulators", "design": {"substrate": "BiVO4", "film": "ZrB12", "fit": 1}, "method": "One abrupt interface between two stoichiometric slabs in vacuum, at 0 K, with the film strained to the substrate. Indices are on the axes of each space group's standard setting. Each crystal was relaxed beforehand in r²SCAN+rVV10 in VASP. The learned potential PET-MAD ranked its faces and endings, and with D3 chose the arrangement, and but for magnetic metals and some other magnets set the film's thinning and inner displacements and each slab's far face, which DFT holds as they are. r²SCAN+rVV10 in our DFT code (PAW, 480 eV, dipole correction) relaxed up to 6 Å on each side of the interface, and the same atoms of each slab alone, for up to three pairs of endings. The values are those of the pair with the highest work of separation less the cost of its two cuts, which is the potential's less what the bare slabs gain in DFT. Band edges are those of the unstrained bulk crystals in HSE06, plus any spin–orbit shift, lined up by the atoms' potentials in each slab's middle, and followed to the interface along any field there. The spin–orbit shifts of BiVO₄ are HSE06's own, on that build. They're how far the whole zone's edges move, against the mean potential, when the coupling is turned on.", "check_against_measurements": {"summary": "The barriers were compared with published measurements on 249 pairs, whatever face was measured and with a pair's two barriers related by its measured gap, and were 0.45 eV off for electrons and 0.53 for holes (root mean square), with the largest misses on wide gaps. Their differences between two substrates under one metal beat predicting none, though for electrons only narrowly without the gaps of over 5 eV, but those between two metals on one substrate didn't: they were 0.44 eV off against 0.38, though 70% of those measured at 0.2 eV or more had the right sign. The works were compared with those of 62 pairs, mostly from liquid drops on ceramics or glass and then raised by 28% (the median by which the solid metals' calculated surface energies exceed their liquids' measured surface tensions), and were 0.76 J/m² too high on average, most of all on nitrides, SiC and diamond, and their differences were worse than predicting none (1.04 against 0.54 J/m²). The dipole is unchecked. Where two metals' barriers were calculated to differ by 0.65 eV or more, the measured difference was typically a third of that, so a ranking of metals is the calculation's, and may not hold in real contacts. The 25 electron barriers that were calculated at 0.6 eV or less, with 1.5 eV or more for holes, were 0.5 eV too low on average. About a fifth of the library was added after this comparison: most of its magnets, ordered alloys and semimetals, every crystal of over 24 atoms, and those with Pr, Nd or a noble gas. Eleven electron barriers with those metals, seven of them Cr's, were then 0.77 eV off, or 0.43 without Cr on BN, which was 2.2 eV too low. Three more were stopped unfinished.", "properties": {"electron barrier": {"bar": "missed, with an error in a change of substrate of 0.63 eV, against a bar of 0.40 and 1.31 for predicting no change", "least_change_taken_as_resolved": "0.65 eV"}, "hole barrier": {"bar": "missed, with an error in a change of substrate of 0.80 eV, against a bar of 0.40 and 1.71 for predicting no change", "least_change_taken_as_resolved": "0.8 eV"}}, "failed": {"a barrier's change between two metals on one substrate": "an error of 0.44 eV, against a bar of 0.40 and 0.38 for predicting no change", "work of separation": "an error in a change of 1.04 J/m², against a bar of 0.45 and 0.54 for predicting no change"}}, "known_limit": "Against measurements of liquid metals on crystals with a gap, this method's works of separation did worse than predicting no change. They are those of ideal, clean faces, and can be many times the measured ones, above all on diamond, SiC and nitrides. Our DFT code often warns that a k-mesh, which is shifted off Γ, lacks the crystal's symmetry. For 107 bulk crystals with that warning, the HSE06 gaps were within 0.1 eV of VASP's. Its effect on the slabs is untested.", "warnings": ["Nothing tests how far the two crystals would react in time, or whether this interface could be grown. Other faces, endings or oxygen contents can give very different values."], "caution": "Some of these results are doubtful; see the notes after them.", "substrate": {"formula": "BiVO4", "space_group": "C2/c", "lattice_lengths_A": [7.231, 11.564, 5.11], "face": "(010)", "cells_in_the_ending": 1, "outer_planes_before_relaxing": "O₂, BiV at 0.9 Å, O₂ at 1.8 Å, O₂ at 2.9 Å", "on_the_relaxed_bare_face": "each element's outermost atom lies at a depth of 0.0 Å for O, 1.0 Å for V and 1.0 Å for Bi", "hse06_gap_eV": 3.01, "r2scan_rvv10_gap_without_spin_orbit_coupling_eV": 2.34, "spin_orbit_coupling_included": true, "bare_ionisation_energy_eV": 7.88, "bare_electron_affinity_eV": 4.87}, "film": {"formula": "ZrB12", "space_group": "Fm-3m", "lattice_lengths_A": [7.388, 7.388, 7.388], "face": "(100)", "cells_in_the_ending": 1, "outer_planes_before_relaxing": "B₄, B₄ at 1.2 Å, ZrB₄ at 2.4 Å", "on_the_relaxed_bare_face": "each element's outermost atom lies at a depth of 0.0 Å for B and 2.6 Å for Zr", "note": "The lattice lengths are the unstrained crystal's, and the bare levels the strained film's.", "bare_work_function_eV": 4.74}, "fit": "1 cell of ZrB₁₂(100) on 1 of BiVO₄(010), with [01-1] along [001], in 26.2 Å² and 87 atoms; the film is strained by −2.0% and −2.2% in the plane and +1.1% along its normal", "values": {"electron_barrier_eV": 0.18, "hole_barrier_eV": 2.83, "work_of_separation_J_per_m2": 1.82, "shortest_distance_across_A": 1.45, "interface_dipole_eV": -0.31}, "standard_errors": {"work_of_separation_J_per_m2": 0.01, "electron_barrier_eV": 0.2, "hole_barrier_eV": 0.2, "interface_dipole_eV": 0.2, "shortest_distance_across_A": 0.03}, "definitions": {"electron_barrier_eV": "The substrate's conduction edge less the Fermi level.", "hole_barrier_eV": "The Fermi level less the substrate's valence edge.", "work_of_separation_J_per_m2": "The energy to part the interface into two relaxed slabs, with the film still strained.", "shortest_distance_across_A": "The shortest distance between an atom of the substrate and one of the film.", "interface_dipole_eV": "How far joining raises the film's levels against the substrate's, from where a common vacuum level puts them.", "standard_errors": "Rough allowances for tied endings, a field in a slab, charge in r²SCAN's bands or a semimetal's gap on the k-mesh. They aren't statistical, and leave out the method's own error."}, "search": ["the learned potential PET-MAD, with D3's dispersion, relaxed 32 placings of 4 pairs of endings, and has a work of separation of 2.05 J/m² for this one", "BiVO₄ ends, before relaxing and in one cell of its face, in O₂, BiV at 0.9 Å, O₂ at 1.8 Å, O₂ at 2.9 Å", "ZrB₁₂ ends, before relaxing and in one cell of its face, in B₄, B₄ at 1.2 Å, ZrB₄ at 2.4 Å"], "other_endings": ["in the same DFT with BiVO₄ ending in another arrangement of the same planes, which ranks 0.02 J/m² behind: electron barrier 0.18 eV, hole barrier 2.83 eV, dipole −0.32 eV and work of separation 1.81 J/m², with a bare ionisation energy of 7.89 eV for BiVO₄ and B–O nearest across (its joined cell's furthest atom, of B, moved 0.55 Å; less sure, for charge in r²SCAN's own bands)", "in the same DFT with ZrB₁₂ ending in ZrB₄, B₄ at 1.3 Å, B₄ at 2.4 Å, which ranks 0.10 J/m² behind: electron barrier 0.65 eV, hole barrier 2.36 eV, dipole −1.19 eV and work of separation 1.74 J/m², with a bare work function of 4.33 eV for ZrB₁₂ and B–O nearest across (its joined cell's furthest atom, of B, moved 0.35 Å)", "another pair of endings ties with the first, in this ranking or in the potential's alone, so its values could have come first"], "bonding": "shortest distance across 1.45 Å (B–O, the film's atom first); contacts within 1.17 times their covalent radii and 0.7 Å of both atoms' shortest: B–O 11.5 per nm² at 1.45–1.53 Å, B–Bi 3.8 per nm² at 2.60 Å", "structure": {"cell_A": [[5.11, 0.0, 0.0], [0.002, 5.118, 0.0], [0.0, 0.0, 48.0]], "symbols": "O O Bi V O O O O V Bi O O O O Bi V O O O O V Bi O O O O Bi V O O O O V Bi O O O O Bi V O O O O V Bi O O Zr B B B B B B B B B B B B Zr B B B B B B B B B B B B Zr B B B B B B B B B B B B", "substrate_atoms": 48, "positions_from_the_learned_potential_A": [[2.02, 1.14, 7.25], [0.52, 3.98, 7.26], [3.84, 2.56, 8.23], [1.28, 0.0, 8.2], [5.08, 0.83, 9.1], [2.61, 4.29, 9.08], [2.59, 1.8, 10.04], [5.09, 3.32, 10.03], [1.28, 2.56, 10.94], [3.84, 5.12, 10.94], [0.59, 1.33, 11.88], [1.96, 3.79, 11.88], [4.55, 3.83, 12.98], [3.12, 1.29, 12.98], [1.28, 0.0, 13.9], [3.83, 2.56, 13.91], [2.56, 3.28, 14.82], [5.11, 1.84, 14.82], [5.11, 4.39, 15.86], [2.56, 0.72, 15.86], [3.83, 5.12, 16.78], [1.28, 2.56, 16.78], [3.12, 3.85, 17.7], [4.55, 1.27, 17.7], [1.99, 1.27, 18.77], [0.57, 3.85, 18.77], [3.83, 2.56, 19.68], [1.28, 0.0, 19.69], [0.0, 0.72, 20.6], [2.56, 4.39, 20.6], [2.56, 1.84, 21.64], [0.0, 3.28, 21.64], [1.28, 2.56, 22.56], [3.83, 5.12, 22.56], [0.57, 1.29, 23.48], [1.99, 3.83, 23.48], [4.63, 3.74, 24.58], [3.08, 1.24, 24.53], [1.26, 5.09, 25.37], [3.77, 2.53, 25.44], [2.48, 3.32, 26.22], [4.8, 1.68, 26.57], [5.02, 4.35, 27.52], [2.42, 0.79, 27.62], [4.06, 0.54, 28.05], [1.52, 2.9, 28.54], [3.47, 4.79, 29.74], [4.85, 1.78, 29.16], [3.39, 3.37, 40.32], [0.92, 2.71, 40.56], [1.06, 4.39, 40.75], [4.06, 0.72, 40.57], [2.38, 0.58, 40.75], [1.69, 5.07, 39.28], [5.02, 1.74, 39.54], [5.06, 5.03, 39.47], [1.74, 1.7, 39.47], [2.53, 4.23, 38.11], [4.28, 2.48, 38.2], [4.29, 4.23, 38.18], [2.53, 2.48, 38.18], [0.87, 0.78, 36.89], [3.44, 5.08, 36.89], [3.43, 1.63, 36.91], [1.68, 3.31, 36.89], [0.02, 3.33, 36.91], [4.29, 2.47, 35.63], [2.55, 4.21, 35.63], [2.55, 2.47, 35.63], [4.29, 4.22, 35.64], [5.1, 1.66, 34.42], [1.74, 5.03, 34.43], [1.73, 1.65, 34.41], [0.0, 5.04, 34.42], [3.41, 3.36, 33.4], [0.82, 2.5, 33.14], [0.92, 4.18, 33.15], [4.26, 0.81, 33.14], [2.58, 0.73, 33.15], [1.52, 0.14, 31.72], [0.19, 1.45, 31.74], [4.99, 4.87, 31.95], [1.89, 1.8, 31.95], [2.38, 4.34, 30.62], [4.47, 2.24, 30.49], [4.13, 3.94, 30.78], [2.8, 2.73, 30.85]], "relaxed_positions_A": [[2.02, 1.14, 7.25], [0.52, 3.98, 7.26], [3.84, 2.56, 8.23], [1.28, 0.0, 8.2], [5.08, 0.83, 9.1], [2.61, 4.29, 9.08], [2.59, 1.8, 10.04], [5.09, 3.32, 10.03], [1.28, 2.56, 10.94], [3.84, 5.12, 10.94], [0.59, 1.33, 11.88], [1.96, 3.79, 11.88], [4.55, 3.83, 12.98], [3.12, 1.29, 12.98], [1.28, 0.0, 13.9], [3.83, 2.56, 13.91], [2.56, 3.28, 14.82], [5.11, 1.84, 14.82], [5.11, 4.39, 15.86], [2.56, 0.72, 15.86], [3.83, 5.12, 16.78], [1.28, 2.56, 16.78], [3.12, 3.85, 17.7], [4.55, 1.27, 17.7], [1.99, 1.27, 18.77], [0.57, 3.85, 18.77], [3.83, 2.56, 19.68], [1.28, 0.0, 19.69], [0.0, 0.72, 20.6], [2.56, 4.39, 20.6], [2.56, 1.84, 21.64], [0.0, 3.28, 21.64], [1.28, 2.56, 22.56], [3.83, 5.12, 22.56], [0.57, 1.29, 23.48], [1.99, 3.83, 23.48], [4.61, 3.76, 24.57], [3.08, 1.24, 24.52], [1.24, 5.11, 25.45], [3.74, 2.55, 25.43], [2.43, 3.33, 26.22], [4.76, 1.72, 26.58], [4.97, 4.4, 27.43], [2.38, 0.82, 27.59], [4.05, 0.56, 28.03], [1.57, 2.85, 28.58], [3.45, 4.76, 29.68], [4.97, 1.64, 29.19], [3.41, 3.36, 40.33], [0.95, 2.69, 40.57], [1.09, 4.37, 40.76], [4.08, 0.71, 40.58], [2.4, 0.56, 40.76], [1.71, 5.06, 39.29], [5.05, 1.72, 39.55], [5.08, 5.01, 39.48], [1.76, 1.68, 39.48], [2.55, 4.21, 38.12], [4.3, 2.46, 38.21], [4.31, 4.21, 38.19], [2.55, 2.46, 38.19], [0.89, 0.77, 36.9], [3.47, 5.06, 36.9], [3.45, 1.61, 36.92], [1.7, 3.29, 36.9], [0.04, 3.31, 36.92], [4.31, 2.46, 35.64], [2.57, 4.19, 35.65], [2.57, 2.45, 35.64], [4.31, 4.2, 35.65], [5.1, 1.66, 34.4], [1.77, 5.0, 34.42], [1.74, 1.63, 34.43], [0.03, 5.03, 34.45], [3.42, 3.33, 33.37], [0.86, 2.5, 33.15], [0.92, 4.17, 33.15], [4.28, 0.78, 33.14], [2.61, 0.72, 33.15], [1.56, 0.11, 31.72], [0.21, 1.44, 31.75], [5.02, 4.85, 31.91], [1.91, 1.78, 31.94], [2.46, 4.34, 30.64], [4.53, 2.21, 30.46], [4.2, 3.91, 30.7], [2.84, 2.7, 30.84]], "largest_force_eV_per_A": 0.064}, "notes_on_the_results": {"warnings": ["The Fermi level has reached r²SCAN's own conduction band, whose carriers hold it back, so the barriers are less sure. The edges are read just behind the relaxed atoms.", "The comparison with measurements had no search of the whole zone, and took every spin–orbit shift from r²SCAN, so it doesn't test how the edges of BiVO₄ are found here."]}, "run_times": ["structure search with the learned potential PET-MAD and D3 (87 atoms): 213 s on 16 vCPUs (AMD EPYC).", "r²SCAN+rVV10 potentials and edges of a bulk crystal in our DFT code (12 atoms): 7 s on 16 vCPUs (AMD EPYC).", "HSE06 band edges of a bulk crystal in our DFT code (12 atoms): 14 s on 16 vCPUs (AMD EPYC).", "r²SCAN+rVV10 relaxation of a slab in our DFT code, 8 runs (39 to 87 atoms): 36 to 907 s each on 16 vCPUs (AMD EPYC, Intel Xeon).", "r²SCAN+rVV10 single point of a slab in our DFT code, 7 runs (39 to 87 atoms): 13 to 112 s each on 16 vCPUs (AMD EPYC, Intel Xeon).", "HSE06 band edges of BiVO₄, at listed points and over the zone, in our DFT code (12 atoms): 19 s on 16 vCPUs (AMD EPYC).", "HSE06 band edges of BiVO₄ over the zone, without and with spin–orbit coupling, each started from r²SCAN, in our DFT code (12 atoms): 292 s on 16 vCPUs (Intel Xeon)."]}